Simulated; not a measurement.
{"title": "N (adatom) + Si (top layer) → N (top layer) + Si (adatom), on Si(001)-2×1", "sort": "incorporation of an adatom", "process": "epitaxy on Si from the vapour, or its doping, pretreatment or contamination", "equation": "N (adatom) + Si (top layer) → N (top layer) + Si (adatom)", "surface": "Si(001)-2×1: rows of dimers, eight to a cell. It is clean.", "series": [{"series": "incorporation of an adatom, as the dopant changes (crystal: Si; face: (001)-2×1; cover: none)", "what_changes": "the dopant", "here": "N"}, {"series": "incorporation of an adatom, as the crystal changes (dopant: N; face: (001)-2×1; cover: none)", "what_changes": "the crystal", "here": "Si"}, {"series": "incorporation of an adatom, as the strain changes (dopant: N; crystal: Si; face: (001)-2×1; cover: none)", "what_changes": "the strain", "here": "none"}, {"series": "incorporation of an adatom, as the top layers change (dopant: N; crystal: Si; face: (001)-2×1; cover: none)", "what_changes": "the top layers", "here": "the crystal's own"}], "method": {"slab": "The slab has 7 atomic layers, and was built at the bulk's r²SCAN+rVV10 lattice constants. Its lowest two layers are held, as is the underside's ending of H. The top's reconstruction and cover were chosen, and weren't tested against others. For this record DFT relaxed all but the 64 held atoms of the slab's 145 (Si₁₁₂NH₃₂), in a periodic cell of 15.37 by 15.37 Å at 90° (2.36 nm²) that is 22.5 Å high.", "dft": "Plane-wave PAW DFT in our DFT code, with a cutoff of 510 eV (around which the plane waves fade out), the single k-point (0.25, 0.25), Gaussian smearing of 0.02 eV and a dipole correction. Structures were converged on r²SCAN+rVV10's own forces, to 0.03 eV/Å unless a doubt says otherwise, by our optimiser, in which a learned potential only chooses the next point. Each energy is then a single point with a search for lower electronic states, magnetic ones included. The values in HSE06-D3(BJ), rev-vdW-DF2 and RPBE are such single points on r²SCAN+rVV10's structures, and not those methods' own minima or saddles. RPBE has no dispersion term, so can put a state that dispersion binds, as it does a large adsorbed molecule, far too high.", "search": "Where a state's sites or forms were searched, that was done with the potential PET-MAD (PET-MAD-S 1.6, learned from r²SCAN without spin), with D3(BJ) added. DFT relaxed the lowest few, and its lowest is given, passing over any that were seen to have split or swapped atoms. A lower form may exist.", "warnings": "The optimiser's points go through the program's interface for dynamics, which can warn of a trajectory's energy whenever the search jumps to an unrelated structure. A real change of electronic state at a given structure shows against its single point, and is then listed as a doubt."}, "known_errors": ["This sort of energy hasn't been checked against measurements.", "On our structures, mostly of non-metals, VASP's single points repeated 133 of r²SCAN+rVV10's barriers to 0.008 eV on average (1% of their mean size), and 159 reaction energies to 0.012 eV (1%). A finer k-mesh moved such values by under 0.01 eV on average (under 1%), and by 0.17 eV at most.", "Energies are electronic ones, extrapolated to no smearing, with no zero-point, thermal or entropy terms and no spin–orbit coupling. They hold for this slab and coverage, and the slab's size wasn't varied for this case."], "values": [{"quantity": "incorporation energy", "definition": "The change in energy as an adatom of N and one Si atom of the top layer swap roles, which is negative where that is favoured. Each adatom is in the lowest place that was found near the site, other than those in which it enters the lattice, which can be lower. No path between the two was calculated.", "eV": {"r²SCAN+rVV10": -0.4, "HSE06-D3(BJ)": -0.34, "rev-vdW-DF2": -0.34, "RPBE": -0.38}, "agreement": "The slab's 3 methods with dispersion agree on the sign, and span 0.06 eV, or 15% of r²SCAN+rVV10's value. RPBE, without dispersion, has the same sign as r²SCAN+rVV10."}], "notes": ["HSE06-D3(BJ)'s values are less sure, since the program warned of the state “N as an adatom” and the state “N in the top layer, and the Si atom that it displaced as an adatom nearby” (dispersion reference change, gap may close)."], "states": {"about": "All of these are r²SCAN+rVV10's, unless a key names another method. An atom's number is its place in the cell, and a bonded neighbour is any atom within about 1.3 times the sum of the covalent radii, which at a saddle can be a mere contact. Bader's charges are left out where their basins were doubtful, and on a slab with covalent bonds between like atoms, where their signs can mislead. Löwdin's are on another scale, and are too positive by the electrons that their orbitals miss, as their mean shows. Atoms' moments are Hirshfeld's. A slab's gap and edges are those of the whole thin slab at its k-points, surface states and underside included, so they aren't the material's own. Those points omit Γ, so they can overstate even the slab's gap, and serve only to compare states. The dipole is the whole cell's, and is positive where its positive end is on top.", "each": [{"state": "N as an adatom", "formula": "Si₁₁₂NH₃₂", "forms_relaxed_by_dft": 6, "bonded_neighbours_Å": {"N145": "Si12 1.64, Si11 1.65", "Si11": "N145 1.65, Si23 2.33, Si27 2.33"}, "loewdin_charges_e": {"N145": -0.89, "Si11": 0.76, "mean of all atoms": 0.04}, "moments_muB": {"cell": 1.0, "Si8": 0.17, "Si16": 0.17, "Si12": 0.16}, "gap_eV": {"r²SCAN+rVV10": 0.17, "HSE06-D3(BJ)": 0.32}, "band_edges_from_the_vacuum_eV": {"r²SCAN+rVV10": {"highest_filled": -4.89, "lowest_empty": -4.72}, "HSE06-D3(BJ)": {"highest_filled": -4.84, "lowest_empty": -4.52}}, "dipole_e_Å": -0.34, "positions_Å": "Si11 8.20 7.69 14.77; Si12 11.00 7.69 14.88; Si23 7.72 5.62 13.81; Si27 7.72 9.75 13.81; N145 9.57 7.69 15.68"}, {"state": "N in the top layer, and the Si atom that it displaced as an adatom nearby", "formula": "Si₁₁₂NH₃₂", "forms_relaxed_by_dft": 8, "bonded_neighbours_Å": {"Si145": "Si12 2.34, Si28 2.39, Si16 2.40", "N11": "Si12 1.80, Si27 1.81, Si23 1.83"}, "loewdin_charges_e": {"Si145": -0.03, "N11": -0.88, "mean of all atoms": 0.04}, "moments_muB": {"cell": 1.0, "Si15": 0.56}, "gap_eV": {"r²SCAN+rVV10": 0.56, "HSE06-D3(BJ)": 0.93}, "band_edges_from_the_vacuum_eV": {"r²SCAN+rVV10": {"highest_filled": -5.23, "lowest_empty": -4.66}, "HSE06-D3(BJ)": {"highest_filled": -5.38, "lowest_empty": -4.45}}, "dipole_e_Å": -0.27, "positions_Å": "N11 8.42 7.67 14.35; Si12 10.16 7.80 14.77; Si16 10.69 11.34 14.96; Si23 7.90 6.02 13.74; Si27 7.85 9.26 13.70; Si28 11.48 9.57 13.57; Si145 11.52 9.31 15.94"}]}, "run_times": ["relaxations with the learned potential PET-MAD and D3(BJ), 2 runs (145 atoms): 338 to 502 s each on 8 vCPUs (AMD EPYC).", "r²SCAN+rVV10 relaxation in our DFT code, with the learned potential PET-MAD choosing the steps, 14 runs (145 atoms): 236 to 1,359 s each on 16 vCPUs (AMD EPYC, Intel Xeon).", "r²SCAN+rVV10 single point in our DFT code, with a search for lower electronic states, 14 runs (145 atoms): 133 to 1,104 s each on 16 vCPUs (AMD EPYC, Intel Xeon).", "rev-vdW-DF2 single point in our DFT code, with a search for lower electronic states, 2 runs (145 atoms): 126 to 214 s each on 16 vCPUs (AMD EPYC, Intel Xeon).", "RPBE single point in our DFT code, with a search for lower electronic states, 2 runs (145 atoms): 143 to 149 s each on 16 vCPUs (AMD EPYC).", "HSE06-D3(BJ) single point in our DFT code, with a search for lower electronic states, 2 runs (145 atoms): 958 to 985 s each on 16 vCPUs (Intel Xeon)."]}